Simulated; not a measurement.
{"property": "segregation of a dopant, solute or vacancy to a planar fault", "host": "Si", "host_structure": "hexagonal-diamond", "fault": "I3 (T2) stacking fault on (0 0 0 1)", "guest": "Al on a site of Si, at a charge of −1", "series": ["Guests on sites of Si at the I3 (T2) stacking fault on (0 0 0 1) in hexagonal-diamond Si"], "definition": "A segregation energy is that of the cell with the guest at a site, less that with it at the reference, 14.6 Å from the fault's middle. A negative one means that the fault binds the guest. The cell has a uniform background of opposite charge, and no free carriers. The record is for this charge alone, which needn't be the stable one.", "method": "r²SCAN in VASP 6.6.1, with plane waves and PAW, in a fixed periodic cell of 240 sites, in which the faults lie 32 Å apart and the guest 13.3 Å from its images. The learned potential PET-MAD, which knows no charge, relaxed 24 starts, with the guest or its neighbours pushed off each site. r²SCAN relaxed every atom, from each ideal site, shaken and without symmetry. It took the PAW files Si and Al, and our own optimiser moved the atoms. Any Bader charges are critic2's, on VASP's grid, and any moments are within the PAW spheres. The plane waves had a cutoff of 350 eV, with Gaussian smearing of 0.01 eV, and energies are taken to zero width. The k-mesh was 2×2×1, shifted off Γ. Each final structure was run with and without spin, unless it had closed shells and a gap of over 0.4 eV, and the lower state kept. HSE06 and PBEsol repeated the main sites as single points on r²SCAN's structures, at 350 and 350 eV. The structures were scaled by 0.999 for PBEsol, which brings the pure host to that functional's own volume. HSE06 began from r²SCAN's spin, at the one k-point (¼, ¼, ¼) and with a coarser grid for the orbitals, and its energies add r²SCAN's change from those to its own mesh and grid. There is no spin–orbit coupling, and no vibration or temperature. Neighbours are listed out to 2.87 Å, or to 1.22 times the nearest one's distance if that is more. The clean fault's and the perfect crystal's values are from smaller cells, with their own meshes and cutoffs. VASP's warning BRMIX is harmless where it comes from starting a charged cell with neutral atoms' densities.", "known_errors": "No segregation energy has been checked against a measurement. Wider or longer cells moved ten guests' energies by 0.003 eV (3%) on average, and at most by 0.019. A search with about three times the starts, and harder shakes, changed one of 32 cases drawn at random by over 0.01 eV: an interstitial H, by 0.08. None of those guests had a lone pair. Any checks and tests that are quoted were made in another program, our DFT code, on like cells. On 33 cases in semiconductors, the two programs' segregation energies differed on average by 0.005 eV (2%) in r²SCAN and 0.004 (2%) in HSE06, and at most by 0.04 of 1.5 eV.", "segregation_energy_on_the_site_nearest_the_fault's_middle_eV": {"r2SCAN": 0.024, "HSE06": 0.022, "PBEsol": 0.023}, "agreement": "The methods agree on the sign. They span 0.002, or 9% of their mean size.", "lowest_site_near_the_fault": {"height_ang": -5.13, "segregation_energy_eV": {"r2SCAN": 0.023, "HSE06": 0.022, "PBEsol": 0.022}}, "sites": [{"height_ang": -1.19, "segregation_energy_eV": {"r2SCAN": 0.024, "HSE06": 0.022, "PBEsol": 0.023}, "r2SCAN": {"without_the_guest": {"stacking": "hexagonal", "neighbours_ang": "3 Si at 2.349, 1 Si at 2.372"}, "neighbours_ang": "3 Si at 2.406, 1 Si at 2.429", "move_off_the_site_ang": 0.01, "bader_charge_e": 1.9, "gap_on_a_mesh_that_misses_the_band_edges_eV": 0.84}}, {"height_ang": -1.98, "segregation_energy_eV": {"r2SCAN": 0.031, "HSE06": 0.031, "PBEsol": 0.029}, "r2SCAN": {"without_the_guest": {"stacking": "cubic", "neighbours_ang": "4 Si at 2.350"}, "neighbours_ang": "4 Si at 2.409", "move_off_the_site_ang": 0.01, "bader_charge_e": 1.9, "gap_on_a_mesh_that_misses_the_band_edges_eV": 0.83}}, {"height_ang": -4.33, "segregation_energy_eV": {"r2SCAN": 0.03}, "r2SCAN": {"without_the_guest": {"stacking": "cubic", "neighbours_ang": "4 Si at 2.350"}, "neighbours_ang": "4 Si at 2.409", "move_off_the_site_ang": 0.01, "bader_charge_e": 1.9, "gap_on_a_mesh_that_misses_the_band_edges_eV": 0.79}}, {"height_ang": -5.13, "segregation_energy_eV": {"r2SCAN": 0.023, "HSE06": 0.022, "PBEsol": 0.022}, "r2SCAN": {"without_the_guest": {"stacking": "hexagonal", "neighbours_ang": "3 Si at 2.349, 1 Si at 2.371"}, "neighbours_ang": "3 Si at 2.407, 1 Si at 2.427", "move_off_the_site_ang": 0.0, "bader_charge_e": 1.9, "gap_on_a_mesh_that_misses_the_band_edges_eV": 0.78}}, {"height_ang": -13.83, "segregation_energy_eV": {"r2SCAN": 0.0}, "r2SCAN": {"without_the_guest": {"stacking": "hexagonal", "neighbours_ang": "3 Si at 2.351, 1 Si at 2.369"}, "neighbours_ang": "3 Si at 2.411, 1 Si at 2.425", "move_off_the_site_ang": 0.0, "bader_charge_e": 1.9, "gap_on_a_mesh_that_misses_the_band_edges_eV": 0.68}}, {"height_ang": 14.63, "role": "the reference", "stands_at_eV": 0.0, "r2SCAN": {"without_the_guest": {"stacking": "hexagonal", "neighbours_ang": "3 Si at 2.351, 1 Si at 2.369"}, "neighbours_ang": "3 Si at 2.411, 1 Si at 2.425", "move_off_the_site_ang": 0.0, "bader_charge_e": 1.9, "gap_on_a_mesh_that_misses_the_band_edges_eV": 0.68}}], "clean_fault_r2SCAN": {"energy_mJ_per_m2": -84.4, "expansion_along_the_normal_ang": -0.052, "volume_for_each_site_ang3": 20.08}, "perfect_crystal_r2SCAN": {"space_group": "P6_3/mmc (194)", "unstrained_cell_to_which_the_indices_refer": {"a_ang": 3.829, "b_ang": 3.829, "c_ang": 6.337, "alpha": 90.0, "beta": 90.0, "gamma": 120.0}, "bulk_modulus_at_fixed_shape_and_sites_GPa": 97, "unstrained_gap_on_its_own_denser_mesh_eV": 0.62}, "structures_r2SCAN": {"about": "The atoms are those nearest the guest, in Å from it, with z along the fault's normal.", "cell_ang": [[11.487, -6.632, 0.0], [0.0, 13.264, 0.0], [0.0, 0.0, 31.632]], "at_a_height_of_-1.19_ang": ["Al 0.000 0.000 0.000", "Si -1.959 -1.131 -0.820", "Si 0.000 2.262 -0.820", "Si 1.959 -1.130 -0.820", "Si 0.000 0.000 2.429", "Si 1.908 3.338 -0.023", "Si 3.845 -0.017 -0.022", "Si -1.937 -3.321 -0.022", "Si 1.937 -3.321 -0.023", "Si -3.845 -0.017 -0.022", "Si -1.908 3.338 -0.022", "Si 0.000 2.234 -3.156", "Si 1.934 -1.117 -3.156", "Si -1.934 -1.117 -3.156", "Si 1.912 -1.103 3.179", "Si -1.912 -1.104 3.180", "Si 0.000 2.208 3.180"], "at_the_reference": ["Al 0.000 0.000 0.000", "Si -1.963 -1.134 -0.820", "Si 1.963 -1.133 -0.821", "Si 0.000 2.267 -0.821", "Si 0.000 0.000 2.425", "Si 1.908 3.339 -0.013", "Si 3.845 -0.018 -0.013", "Si 1.937 -3.322 -0.013", "Si -1.908 3.338 -0.013", "Si -1.938 -3.322 -0.013", "Si -3.846 -0.017 -0.013", "Si -1.928 -1.114 -3.173", "Si 1.929 -1.114 -3.174", "Si 0.000 2.227 -3.173", "Si 1.910 -1.103 3.190", "Si 0.000 2.206 3.190", "Si -1.910 -1.103 3.191", "Si 0.000 0.000 -3.950"]}, "run_times": ["r²SCAN relaxation of the perfect crystal, in VASP (4 atoms): 144 s on 16 vCPUs (AMD EPYC).", "r²SCAN relaxation of a fault, with single points of it and of the perfect crystal, in VASP (20 atoms): 182 s on 32 vCPUs (AMD EPYC).", "a search of a guest's sites and forms on the learned potential PET-MAD (240 atoms): 84 s on 16 vCPUs (Intel Xeon).", "r²SCAN runs of the wide cell without a guest, in VASP, 2 runs (240 atoms): 674 to 2,358 s each on 32 vCPUs (AMD EPYC).", "r²SCAN relaxation and single point of a guest at one site, in VASP, 6 runs (240 atoms): 1,587 to 2,155 s each on 32 vCPUs (AMD EPYC, Intel Xeon).", "HSE06 single points on r²SCAN's structures, in VASP, 4 runs (240 atoms): 1,387 to 1,956 s each on 32 vCPUs (AMD EPYC, Intel Xeon).", "PBEsol search for the perfect crystal's volume, in VASP (4 atoms): 27 s on 16 vCPUs (AMD EPYC).", "PBEsol single points on r²SCAN's structures, in VASP, 4 runs (240 atoms): 337 to 1,443 s each on 32 vCPUs (AMD EPYC, Intel Xeon)."]}